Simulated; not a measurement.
{"material": "I-42d MgGeAs₂(001) on P4/nmm SmSF(001)", "family": "junctions of semiconductors and insulators", "design": {"substrate": "SmSF", "film": "MgGeAs2", "fit": 1}, "method": "One abrupt interface between two stoichiometric slabs in vacuum, at 0 K, with the film strained to the substrate. Indices are on the axes of each space group's standard setting. Each crystal was relaxed beforehand in r²SCAN+rVV10 in VASP. The learned potential PET-MAD ranked its faces and endings, and with D3 chose the arrangement, and but for magnetic metals and some other magnets set the film's thinning and inner displacements and each slab's far face, which DFT holds as they are. r²SCAN+rVV10 in our DFT code (PAW, 480 eV, dipole correction) relaxed up to 6 Å on each side of the interface, and the same atoms of each slab alone, for up to three pairs of endings. The values are those of the pair with the highest work of separation less the cost of its two cuts, which is the potential's less what the bare slabs gain in DFT. Band edges are those of the unstrained bulk crystals in HSE06, plus any spin–orbit shift from r²SCAN in VASP, lined up by the atoms' potentials in each slab's middle, and followed to the interface along any field there.", "check_against_measurements": {"summary": "The valence offsets were compared with published measurements on 103 pairs, whatever face was measured, and the conduction offsets on 40, many of them derived from measured gaps. They were 0.91 and 0.93 eV off (root mean square). Half of the valence offsets were within 0.38 eV, but 19 missed by over 1 eV, and the worst by 3.9 eV. Sorted afterwards, those with a face that is said to be made neutral by a partly filled plane, or with a warning of a field, did no better than predicting no change, and those with a gap of over 6 eV were about 1.2 eV off. The work and the dipole are unchecked. About a fifth of the library was added after this comparison: most of its magnets, ordered alloys and semimetals, every crystal of over 24 atoms, and those with Pr, Nd or a noble gas.", "properties": {"valence offset": {"bar": "missed, with a mean error in a change of 0.92 eV, against a bar of 0.35 and 1.76 for predicting no change", "least_change_taken_as_resolved": "0.95 eV"}, "conduction offset": {"bar": "missed, with a mean error in a change of 0.70 eV, against a bar of 0.35 and 1.42 for predicting no change", "least_change_taken_as_resolved": "0.95 eV"}}}, "known_limit": "Where our DFT code holds a lanthanide's 4f shell in the core, it uses pslibrary's PAW files with an added f projector. That projector was set by agreement with VASP, so a repeat in VASP isn't wholly independent. Our DFT code often warns that a k-mesh, which is shifted off Γ, lacks the crystal's symmetry. For 107 bulk crystals with that warning, the HSE06 gaps were within 0.1 eV of VASP's. Its effect on the slabs is untested.", "warnings": ["The 4f electrons of Sm are held in the core, as for a trivalent atom, by pslibrary's PAW files with an added f projector that was set by agreement with VASP.", "Nothing tests how far the two crystals would react in time, or whether this interface could be grown. Other faces, endings or oxygen contents can give very different values."], "caution": "Some of these results are doubtful; see the notes after them.", "substrate": {"formula": "SmSF", "space_group": "P4/nmm", "lattice_lengths_A": [3.866, 3.866, 6.854], "face": "(001)", "cells_in_the_ending": 1, "outer_planes_before_relaxing": "S, Sm at 0.9 Å, F₂ at 2.4 Å", "on_the_relaxed_bare_face": "each element's outermost atom lies at a depth of 0.0 Å for S, 0.9 Å for Sm and 2.5 Å for F", "hse06_gap_eV": 2.04, "r2scan_rvv10_gap_without_spin_orbit_coupling_eV": 1.6, "spin_orbit_coupling_included": true, "bare_ionisation_energy_eV": 7.13, "bare_electron_affinity_eV": 5.09}, "film": {"formula": "MgGeAs2", "space_group": "I-42d", "lattice_lengths_A": [5.944, 5.944, 11.071], "face": "(001)", "cells_in_the_ending": 1, "outer_planes_before_relaxing": "As, MgGe at 1.4 Å, As₂ at 2.8 Å (the cut goes through a plane of As₂, and leaves it partly filled, with As)", "on_the_relaxed_bare_face": "each element's outermost atom lies at a depth of 0.0 Å for As, 1.5 Å for Mg and 1.5 Å for Ge", "note": "The lattice lengths are the unstrained crystal's, and the bare levels the strained film's.", "hse06_gap_eV": 1.51, "r2scan_rvv10_gap_without_spin_orbit_coupling_eV": 1.25, "spin_orbit_coupling_included": true, "bare_ionisation_energy_eV": 5.43, "bare_electron_affinity_eV": 3.92}, "fit": "2 cells of MgGeAs₂(001) on 5 of SmSF(001), with [110] along [120], in 74.7 Å² and 154 atoms; the film is strained by +2.8% and +2.8% in the plane and −4.1% along its normal", "values": {"valence_offset_eV": 1.97, "conduction_offset_eV": 1.44, "work_of_separation_J_per_m2": 0.7, "shortest_distance_across_A": 2.33, "interface_dipole_eV": 0.27, "alignment": "staggered (type II), with the lower conduction edge in SmSF and the higher valence edge in MgGeAs₂"}, "standard_errors": {"valence_offset_eV": 0.2, "conduction_offset_eV": 0.2, "interface_dipole_eV": 0.2}, "definitions": {"valence_offset_eV": "The film's valence edge less the substrate's.", "conduction_offset_eV": "The film's conduction edge less the substrate's.", "work_of_separation_J_per_m2": "The energy to part the interface into two relaxed slabs, with the film still strained.", "shortest_distance_across_A": "The shortest distance between an atom of the substrate and one of the film.", "interface_dipole_eV": "How far joining raises the film's levels against the substrate's, from where a common vacuum level puts them.", "standard_errors": "Rough allowances for tied endings, a field in a slab, charge in r²SCAN's bands or a semimetal's gap on the k-mesh. They aren't statistical, and leave out the method's own error."}, "search": ["the learned potential PET-MAD, with D3's dispersion, relaxed 32 placings, and has a work of separation of 0.81 J/m² for this one", "SmSF ends, before relaxing and in one cell of its face, in S, Sm at 0.9 Å, F₂ at 2.4 Å", "MgGeAs₂ ends, before relaxing and in one cell of its face, in As, MgGe at 1.4 Å, As₂ at 2.8 Å (the cut goes through a plane of As₂, and leaves it partly filled, with As)", "the potential has no spin, and was given Y in place of Sm"], "other_endings": [], "bonding": "shortest distance across 2.33 Å (As–S, the film's atom first); contacts within 1.17 times their covalent radii and 0.7 Å of both atoms' shortest: As–S 1.3 per nm² at 2.33 Å, Mg–S 2.7 per nm² at 2.56–2.76 Å, As–Sm 2.7 per nm² at 2.95–2.98 Å, Ge–Sm 1.3 per nm² at 3.23 Å", "structure": {"cell_A": [[3.866, 7.732, 0.0], [-7.732, 3.866, 0.0], [0.0, 0.0, 56.0]], "symbols": "S Sm F F Sm S S Sm F F Sm S S Sm F F Sm S S Sm F F Sm S S Sm F F Sm S S Sm F F Sm S S Sm F F Sm S S Sm F F Sm S S Sm F F Sm S S Sm F F Sm S S Sm F F Sm S S Sm F F Sm S S Sm F F Sm S S Sm F F Sm S S Sm F F Sm S As Mg Ge As As Mg Ge As As Mg Ge As As Mg Ge As As Mg Ge As As Mg Ge As As Mg Ge As As Mg Ge As As Mg Ge As As Mg Ge As As Mg Ge As As Mg Ge As As Mg Ge As As Mg Ge As As Mg Ge As As Mg Ge As", "substrate_atoms": 90, "positions_from_the_learned_potential_A": [[-1.93, 3.87, 7.6], [-3.86, 5.8, 8.53], [-3.86, 3.87, 10.03], [-1.93, 5.8, 10.03], [-1.94, 3.87, 11.55], [-3.87, 5.8, 12.36], [-1.93, 3.87, 14.38], [-3.87, 5.8, 15.24], [-3.87, 3.87, 16.79], [-1.93, 5.8, 16.79], [-1.93, 3.87, 18.35], [-3.87, 5.8, 19.21], [-1.93, 3.87, 21.23], [-3.84, 5.8, 22.01], [-3.85, 3.86, 23.53], [-1.92, 5.81, 23.68], [-1.92, 3.87, 25.21], [-3.97, 5.6, 26.06], [-1.93, 7.73, 7.6], [-3.86, 9.66, 8.53], [-3.86, 7.73, 10.03], [-1.93, 9.67, 10.03], [-1.94, 7.73, 11.55], [-3.87, 9.67, 12.36], [-1.93, 7.73, 14.38], [-3.87, 9.67, 15.24], [-3.87, 7.73, 16.79], [-1.93, 9.67, 16.79], [-1.93, 7.73, 18.35], [-3.87, 9.67, 19.21], [-1.93, 7.73, 21.23], [-3.87, 9.65, 21.99], [-3.85, 7.67, 23.65], [-1.96, 9.64, 23.58], [-1.9, 7.75, 25.18], [-3.95, 9.8, 25.83], [-5.79, 3.87, 7.6], [0.01, 1.93, 8.53], [-7.72, 3.87, 10.03], [-5.8, 5.8, 10.03], [-5.8, 3.87, 11.55], [0.0, 1.93, 12.36], [-5.8, 3.87, 14.38], [0.0, 1.93, 15.24], [0.0, 0.0, 16.79], [-5.8, 5.8, 16.79], [-5.8, 3.87, 18.35], [0.0, 1.93, 19.21], [-5.8, 3.87, 21.23], [0.0, 1.94, 21.99], [-3.86, 11.59, 23.52], [-5.79, 5.79, 23.55], [-5.74, 3.84, 24.93], [0.07, 1.78, 25.95], [-5.79, 7.73, 7.6], [0.01, 5.8, 8.53], [0.01, 3.87, 10.03], [1.94, 5.8, 10.03], [1.93, 3.87, 11.55], [0.0, 5.8, 12.36], [-5.8, 7.73, 14.38], [0.0, 5.8, 15.24], [0.0, 3.87, 16.79], [1.93, 5.8, 16.79], [-5.8, 7.73, 18.35], [0.0, 5.8, 19.21], [-5.8, 7.73, 21.23], [-0.02, 5.79, 22.02], [-0.01, 3.88, 23.66], [1.9, 5.8, 23.52], [-5.79, 7.7, 25.03], [0.09, 5.99, 26.01], [1.94, 7.73, 7.6], [-3.86, 1.93, 8.53], [0.01, 7.73, 10.03], [-1.93, 1.93, 10.03], [1.93, 7.73, 11.55], [-3.87, 1.93, 12.36], [1.93, 7.73, 14.38], [-3.87, 1.93, 15.24], [0.0, 7.73, 16.79], [-1.93, 1.93, 16.79], [1.93, 7.73, 18.35], [-3.87, 1.93, 19.21], [1.93, 7.73, 21.23], [-3.87, 1.94, 21.99], [-0.02, 7.76, 23.53], [-1.91, 1.97, 23.56], [1.9, 7.8, 24.88], [-0.0, 9.66, 25.99], [-1.58, 7.96, 48.4], [-7.46, 3.88, 47.03], [-6.1, 6.9, 46.75], [-1.76, 10.38, 45.61], [-3.98, 6.31, 45.7], [-2.92, 8.36, 44.33], [1.01, 6.43, 44.26], [-4.87, 9.48, 42.96], [-0.9, 7.23, 42.96], [-5.79, 7.39, 41.63], [-3.85, 11.25, 41.63], [-3.69, 6.48, 40.3], [-2.08, 10.24, 40.3], [0.98, 6.42, 38.97], [-2.88, 8.36, 38.97], [-1.0, 7.54, 37.65], [-4.77, 9.16, 37.65], [-3.85, 11.25, 36.32], [-5.78, 7.39, 36.32], [-1.76, 10.34, 34.99], [-4.01, 6.37, 34.99], [-2.89, 8.36, 33.66], [0.98, 6.42, 33.66], [-4.94, 9.31, 32.31], [-0.81, 7.43, 32.38], [1.68, 3.42, 30.9], [-3.81, 11.0, 30.94], [-3.71, 6.62, 29.89], [-1.98, 10.23, 29.45], [0.95, 6.44, 28.33], [-2.59, 8.09, 28.29], [-4.86, 8.66, 27.62], [0.35, 2.17, 48.4], [-1.66, 5.81, 47.03], [-0.3, 8.83, 46.75], [0.18, 4.58, 45.61], [1.82, 8.24, 45.7], [-0.99, 2.56, 44.33], [-4.79, 4.5, 44.26], [-2.94, 3.68, 42.96], [-6.7, 5.3, 42.96], [0.01, 9.32, 41.63], [-1.92, 5.46, 41.63], [2.1, 8.41, 40.3], [-0.14, 4.44, 40.3], [-4.82, 4.49, 38.97], [-0.95, 2.56, 38.97], [-6.8, 5.61, 37.65], [-2.83, 3.37, 37.65], [-1.92, 5.46, 36.32], [0.02, 9.32, 36.32], [0.17, 4.54, 34.99], [1.79, 8.3, 34.99], [-0.95, 2.56, 33.66], [-4.82, 4.49, 33.66], [-2.9, 3.74, 32.38], [-6.76, 5.14, 32.3], [0.17, 9.47, 30.81], [-1.99, 5.67, 31.25], [2.26, 8.3, 29.61], [-0.38, 4.76, 29.73], [-4.31, 4.52, 28.45], [-0.02, 2.05, 28.51], [-1.84, 3.63, 28.16]], "relaxed_positions_A": [[-1.93, 3.87, 7.6], [-3.86, 5.8, 8.53], [-3.86, 3.87, 10.03], [-1.93, 5.8, 10.03], [-1.94, 3.87, 11.55], [-3.87, 5.8, 12.36], [-1.93, 3.87, 14.38], [-3.87, 5.8, 15.24], [-3.87, 3.87, 16.79], [-1.93, 5.8, 16.79], [-1.93, 3.87, 18.35], [-3.87, 5.8, 19.21], [-1.93, 3.87, 21.23], [-3.84, 5.8, 22.09], [-3.86, 3.86, 23.6], [-1.92, 5.82, 23.73], [-1.88, 3.88, 25.29], [-3.95, 5.65, 26.19], [-1.93, 7.73, 7.6], [-3.86, 9.66, 8.53], [-3.86, 7.73, 10.03], [-1.93, 9.67, 10.03], [-1.94, 7.73, 11.55], [-3.87, 9.67, 12.36], [-1.93, 7.73, 14.38], [-3.87, 9.67, 15.24], [-3.87, 7.73, 16.79], [-1.93, 9.67, 16.79], [-1.93, 7.73, 18.35], [-3.87, 9.67, 19.21], [-1.93, 7.73, 21.23], [-3.87, 9.65, 22.07], [-3.84, 7.69, 23.69], [-1.96, 9.64, 23.65], [-1.94, 7.73, 25.33], [-3.94, 9.79, 25.98], [-5.79, 3.87, 7.6], [0.01, 1.93, 8.53], [-7.72, 3.87, 10.03], [-5.8, 5.8, 10.03], [-5.8, 3.87, 11.55], [0.0, 1.93, 12.36], [-5.8, 3.87, 14.38], [0.0, 1.93, 15.24], [0.0, 0.0, 16.79], [-5.8, 5.8, 16.79], [-5.8, 3.87, 18.35], [0.0, 1.93, 19.21], [-5.8, 3.87, 21.23], [0.01, 1.95, 22.07], [-3.86, 11.58, 23.58], [-5.78, 5.78, 23.6], [-5.74, 3.85, 25.08], [0.05, 1.82, 26.03], [-5.79, 7.73, 7.6], [0.01, 5.8, 8.53], [0.01, 3.87, 10.03], [1.94, 5.8, 10.03], [1.93, 3.87, 11.55], [0.0, 5.8, 12.36], [-5.8, 7.73, 14.38], [0.0, 5.8, 15.24], [0.0, 3.87, 16.79], [1.93, 5.8, 16.79], [-5.8, 7.73, 18.35], [0.0, 5.8, 19.21], [-5.8, 7.73, 21.23], [-0.01, 5.8, 22.09], [-0.0, 3.89, 23.68], [1.92, 5.8, 23.59], [-5.77, 7.71, 25.16], [0.1, 5.94, 26.15], [1.94, 7.73, 7.6], [-3.86, 1.93, 8.53], [0.01, 7.73, 10.03], [-1.93, 1.93, 10.03], [1.93, 7.73, 11.55], [-3.87, 1.93, 12.36], [1.93, 7.73, 14.38], [-3.87, 1.93, 15.24], [0.0, 7.73, 16.79], [-1.93, 1.93, 16.79], [1.93, 7.73, 18.35], [-3.87, 1.93, 19.21], [1.93, 7.73, 21.23], [-3.87, 1.94, 22.08], [-0.02, 7.75, 23.61], [-1.92, 1.97, 23.6], [1.9, 7.81, 25.03], [0.01, 9.66, 26.11], [-1.61, 7.96, 48.62], [-7.49, 3.87, 47.24], [-6.12, 6.9, 46.97], [-1.78, 10.38, 45.83], [-4.01, 6.31, 45.91], [-2.95, 8.35, 44.55], [0.98, 6.43, 44.48], [-4.9, 9.48, 43.17], [-0.93, 7.23, 43.17], [-5.81, 7.39, 41.84], [-3.88, 11.25, 41.85], [-3.72, 6.47, 40.52], [-2.1, 10.23, 40.52], [0.96, 6.42, 39.19], [-2.91, 8.35, 39.19], [-1.03, 7.54, 37.86], [-4.79, 9.16, 37.86], [-3.88, 11.25, 36.54], [-5.81, 7.39, 36.54], [-1.79, 10.34, 35.21], [-4.03, 6.37, 35.21], [-2.91, 8.35, 33.88], [0.96, 6.42, 33.88], [-4.96, 9.3, 32.52], [-0.85, 7.41, 32.6], [1.67, 3.43, 31.1], [-3.84, 11.01, 31.14], [-3.74, 6.64, 30.05], [-1.99, 10.24, 29.66], [0.97, 6.43, 28.51], [-2.53, 8.1, 28.49], [-4.82, 8.63, 27.79], [0.32, 2.16, 48.62], [-1.69, 5.81, 47.24], [-0.32, 8.83, 46.97], [0.15, 4.58, 45.83], [1.79, 8.24, 45.91], [-1.01, 2.55, 44.55], [-4.82, 4.49, 44.48], [-2.96, 3.68, 43.17], [-6.73, 5.3, 43.17], [-0.01, 9.32, 41.84], [-1.94, 5.45, 41.85], [2.08, 8.41, 40.52], [-0.17, 4.43, 40.52], [-4.84, 4.49, 39.19], [-0.98, 2.55, 39.19], [-6.83, 5.61, 37.86], [-2.86, 3.36, 37.86], [-1.95, 5.45, 36.54], [-0.01, 9.32, 36.54], [0.15, 4.54, 35.21], [1.77, 8.3, 35.21], [-0.98, 2.55, 33.88], [-4.84, 4.49, 33.88], [-2.93, 3.73, 32.58], [-6.79, 5.15, 32.5], [0.13, 9.44, 31.05], [-2.02, 5.66, 31.42], [2.2, 8.3, 29.81], [-0.4, 4.76, 29.89], [-4.29, 4.5, 28.68], [-0.08, 2.07, 28.73], [-1.83, 3.69, 28.27]], "largest_force_eV_per_A": 0.065}, "notes_on_the_results": {"warnings": ["The slab of SmSF carries a field, by which its levels are put 0.15 eV lower at the interface than in its middle. The values are less sure for that.", "The slab of MgGeAs₂ carries a field, by which its levels are put 0.17 eV higher at the interface than in its middle. The values are less sure for that.", "MgGeAs₂'s bare levels, and so the dipole, are those of its partly filled plane, and may be far from a real surface's. So may the line-up, where the crystals hardly bond.", "In r²SCAN's narrower gaps the two crystals' bands overlap, so charge that passes between them may make the offsets too small.", "The joined cell has rearranged, moving an atom of As in MgGeAs₂ by 1.5 Å, and another search could end elsewhere.", "Alone, the slab of MgGeAs₂ has rearranged, moving an atom of As by 1.5 Å. Its bare levels are that slab's, and the work is measured against it."]}, "run_times": ["structure search with the learned potential PET-MAD and D3 (154 atoms): 269 s on 16 vCPUs (AMD EPYC).", "r²SCAN+rVV10 potentials and edges of a bulk crystal in our DFT code, 2 runs (6 to 8 atoms): 4 to 6 s each on 16 vCPUs (AMD EPYC).", "HSE06 band edges of a bulk crystal in our DFT code (6 atoms): 72 s on 16 vCPUs (Intel Xeon).", "HSE06 band edges of a bulk crystal in our DFT code (8 atoms): 21 s on 16 vCPUs (AMD EPYC).", "r²SCAN+rVV10 relaxation of a slab in our DFT code, 3 runs (64 to 154 atoms): 128 to 774 s each on 16 vCPUs (Intel Xeon).", "r²SCAN+rVV10 single point of a slab in our DFT code, 3 runs (64 to 154 atoms): 120 to 595 s each on 16 vCPUs (Intel Xeon)."]}